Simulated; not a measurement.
{"material": "Fd-3m YIr₂(100) on Pca2₁ CoAsS(010)", "family": "metals on semiconductors and insulators", "design": {"substrate": "CoAsS", "film": "YIr2", "fit": 1}, "method": "One abrupt interface between two stoichiometric slabs in vacuum, at 0 K, with the film strained to the substrate. Indices are on the axes of each space group's standard setting. Each crystal was relaxed beforehand in r²SCAN+rVV10 in VASP. The learned potential PET-MAD ranked its faces and endings, and with D3 chose the arrangement, and but for magnetic metals and some other magnets set the film's thinning and inner displacements and each slab's far face, which DFT holds as they are. r²SCAN+rVV10 in our DFT code (PAW, 480 eV, dipole correction) relaxed up to 6 Å on each side of the interface, and the same atoms of each slab alone, for up to three pairs of endings. The values are those of the pair with the highest work of separation less the cost of its two cuts, which is the potential's less what the bare slabs gain in DFT. Band edges are those of the unstrained bulk crystals in HSE06, plus any spin–orbit shift from r²SCAN in VASP, lined up by the atoms' potentials in each slab's middle, and followed to the interface along any field there.", "check_against_measurements": {"summary": "The barriers were compared with published measurements on 249 pairs, whatever face was measured and with a pair's two barriers related by its measured gap, and were 0.45 eV off for electrons and 0.53 for holes (root mean square), with the largest misses on wide gaps. Their differences between two substrates under one metal beat predicting none, though for electrons only narrowly without the gaps of over 5 eV, but those between two metals on one substrate didn't: they were 0.44 eV off against 0.38, though 70% of those measured at 0.2 eV or more had the right sign. The works were compared with those of 62 pairs, mostly from liquid drops on ceramics or glass and then raised by 28% (the median by which the solid metals' calculated surface energies exceed their liquids' measured surface tensions), and were 0.76 J/m² too high on average, most of all on nitrides, SiC and diamond, and their differences were worse than predicting none (1.04 against 0.54 J/m²). The dipole is unchecked. Where two metals' barriers were calculated to differ by 0.65 eV or more, the measured difference was typically a third of that, so a ranking of metals is the calculation's, and may not hold in real contacts. The 25 electron barriers that were calculated at 0.6 eV or less, with 1.5 eV or more for holes, were 0.5 eV too low on average. About a fifth of the library was added after this comparison: most of its magnets, ordered alloys and semimetals, every crystal of over 24 atoms, and those with Pr, Nd or a noble gas. Eleven electron barriers with those metals, seven of them Cr's, were then 0.77 eV off, or 0.43 without Cr on BN, which was 2.2 eV too low. Three more were stopped unfinished.", "properties": {"electron barrier": {"bar": "missed, with an error in a change of substrate of 0.63 eV, against a bar of 0.40 and 1.31 for predicting no change", "least_change_taken_as_resolved": "0.65 eV"}, "hole barrier": {"bar": "missed, with an error in a change of substrate of 0.80 eV, against a bar of 0.40 and 1.71 for predicting no change", "least_change_taken_as_resolved": "0.8 eV"}}, "failed": {"a barrier's change between two metals on one substrate": "an error of 0.44 eV, against a bar of 0.40 and 0.38 for predicting no change", "work of separation": "an error in a change of 1.04 J/m², against a bar of 0.45 and 0.54 for predicting no change"}}, "known_limit": "Against measurements of liquid metals on crystals with a gap, this method's works of separation did worse than predicting no change. They are those of ideal, clean faces, and can be many times the measured ones, above all on diamond, SiC and nitrides.", "warnings": ["Nothing tests how far the two crystals would react in time, or whether this interface could be grown. Other faces, endings or oxygen contents can give very different values."], "substrate": {"formula": "CoAsS", "space_group": "Pca2_1", "lattice_lengths_A": [5.544, 5.55, 5.539], "face": "(010)", "cells_in_the_ending": 1, "outer_planes_before_relaxing": "S₂, Co₂ at 0.6 Å, As₂ at 1.3 Å, As₂ at 2.8 Å", "on_the_relaxed_bare_face": "each element's outermost atom lies at a depth of 0.0 Å for S, 0.7 Å for Co and 1.2 Å for As", "hse06_gap_eV": 1.78, "r2scan_rvv10_gap_without_spin_orbit_coupling_eV": 1.12, "spin_orbit_coupling_included": true, "bare_ionisation_energy_eV": 6.12, "bare_electron_affinity_eV": 4.33}, "film": {"formula": "YIr2", "space_group": "Fd-3m", "lattice_lengths_A": [7.514, 7.514, 7.514], "face": "(100)", "cells_in_the_ending": 1, "outer_planes_before_relaxing": "Y, Ir₂ at 0.9 Å, Y at 1.9 Å, Ir₂ at 2.8 Å", "on_the_relaxed_bare_face": "each element's outermost atom lies at a depth of 0.0 Å for Y and 0.9 Å for Ir", "note": "The lattice lengths are the unstrained crystal's, and the bare levels the strained film's.", "bare_work_function_eV": 3.17}, "fit": "1 cell of YIr₂(100) on 1 of CoAsS(010), with [011] along [001], in 30.7 Å² and 69 atoms; the film is strained by +4.3% and +4.2% in the plane and −4.5% along its normal", "values": {"electron_barrier_eV": 0.73, "hole_barrier_eV": 1.06, "work_of_separation_J_per_m2": 2.58, "shortest_distance_across_A": 2.23, "interface_dipole_eV": -1.89}, "standard_errors": {}, "definitions": {"electron_barrier_eV": "The substrate's conduction edge less the Fermi level.", "hole_barrier_eV": "The Fermi level less the substrate's valence edge.", "work_of_separation_J_per_m2": "The energy to part the interface into two relaxed slabs, with the film still strained.", "shortest_distance_across_A": "The shortest distance between an atom of the substrate and one of the film.", "interface_dipole_eV": "How far joining raises the film's levels against the substrate's, from where a common vacuum level puts them."}, "search": ["the learned potential PET-MAD, with D3's dispersion, relaxed 56 placings of 3 pairs of endings, and has a work of separation of 2.80 J/m² for this one", "CoAsS ends, before relaxing and in one cell of its face, in S₂, Co₂ at 0.6 Å, As₂ at 1.3 Å, As₂ at 2.8 Å", "YIr₂ ends, before relaxing and in one cell of its face, in Y, Ir₂ at 0.9 Å, Y at 1.9 Å, Ir₂ at 2.8 Å"], "other_endings": ["in the same DFT with YIr₂ ending in Ir₂, Y at 0.9 Å, Ir₂ at 1.9 Å, Y at 2.8 Å, which ranks 0.27 J/m² behind: electron barrier 0.74 eV, hole barrier 1.05 eV, dipole −0.36 eV and work of separation 2.30 J/m², with a bare work function of 4.71 eV for YIr₂ and Ir–S nearest across (its joined cell's furthest atom, of Ir, moved 0.19 Å)", "in the same DFT with YIr₂ ending in Ir, Y at 0.9 Å, Ir₂ at 1.9 Å, Y at 2.8 Å (the cut goes through a plane of Ir₂, and leaves it partly filled, with Ir), which ranks 0.35 J/m² behind: electron barrier 0.75 eV, hole barrier 1.03 eV, dipole −1.30 eV and work of separation 2.44 J/m², with a bare work function of 3.79 eV for YIr₂ and Ir–S nearest across (its joined cell's furthest atom, of S, moved 0.55 Å)"], "bonding": "shortest distance across 2.23 Å (Ir–S, the film's atom first); contacts within 1.17 times their covalent radii and 0.7 Å of both atoms' shortest: Ir–S 3.3 per nm² at 2.23 Å, Y–S 6.5 per nm² at 2.61–3.00 Å, Y–Co 6.5 per nm² at 2.72–2.90 Å, Ir–Co 3.3 per nm² at 2.83 Å, Y–As 6.5 per nm² at 2.85–3.25 Å", "structure": {"cell_A": [[5.539, 0.0, 0.0], [0.0, 5.544, 0.0], [0.0, 0.0, 48.0]], "symbols": "S S Co Co As As As As Co Co S S S S Co Co As As As As Co Co S S S S Co Co As As As As Co Co S S S S Co Co As As As As Co Co S S Ir Ir Y Ir Ir Y Ir Ir Y Ir Ir Y Ir Ir Y Ir Ir Y Ir Ir Y", "substrate_atoms": 48, "positions_from_the_learned_potential_A": [[3.51, 4.84, 7.39], [0.74, 3.47, 7.4], [5.51, 5.44, 8.07], [2.74, 2.87, 8.07], [2.1, 0.67, 8.58], [4.87, 2.1, 8.58], [4.87, 4.87, 10.15], [2.1, 3.44, 10.15], [2.76, 0.04, 10.85], [5.53, 2.73, 10.85], [0.68, 0.66, 11.44], [3.45, 2.11, 11.44], [3.44, 4.89, 12.89], [0.67, 3.43, 12.89], [0.0, 5.52, 13.5], [2.77, 2.8, 13.5], [2.12, 0.66, 14.22], [4.89, 2.11, 14.22], [4.89, 4.88, 15.66], [2.12, 3.44, 15.66], [2.77, 0.03, 16.38], [0.0, 2.74, 16.38], [0.67, 0.65, 16.99], [3.44, 2.12, 16.99], [3.44, 4.89, 18.44], [0.67, 3.43, 18.44], [0.0, 5.52, 19.05], [2.77, 2.8, 19.05], [2.12, 0.66, 19.77], [4.89, 2.11, 19.77], [4.89, 4.88, 21.21], [2.12, 3.44, 21.21], [2.77, 0.03, 21.93], [0.0, 2.74, 21.93], [0.67, 0.65, 22.54], [3.44, 2.12, 22.54], [3.43, 4.89, 23.98], [0.68, 3.42, 23.99], [5.53, 5.5, 24.58], [2.78, 2.82, 24.62], [2.12, 0.68, 25.28], [4.89, 2.11, 25.31], [4.9, 4.84, 26.72], [2.1, 3.47, 26.87], [2.73, 0.07, 27.42], [0.03, 2.69, 27.46], [0.77, 0.74, 28.02], [3.58, 1.97, 28.15], [4.03, 2.64, 40.61], [4.04, 0.12, 40.59], [1.27, 1.39, 40.08], [5.51, 4.16, 39.11], [2.55, 4.16, 39.12], [4.04, 1.39, 38.15], [1.27, 0.03, 37.29], [1.27, 2.73, 37.29], [4.03, 4.16, 36.41], [2.65, 1.39, 35.46], [5.42, 1.39, 35.46], [1.26, 4.16, 34.57], [4.04, 2.79, 33.69], [4.02, 5.53, 33.67], [1.24, 1.39, 32.76], [5.48, 4.18, 31.91], [2.65, 4.12, 31.83], [3.99, 1.47, 31.05], [1.29, 0.01, 30.09], [1.17, 2.78, 30.07], [4.13, 4.25, 29.38]], "relaxed_positions_A": [[3.51, 4.84, 7.39], [0.74, 3.47, 7.4], [5.51, 5.44, 8.07], [2.74, 2.87, 8.07], [2.1, 0.67, 8.58], [4.87, 2.1, 8.58], [4.87, 4.87, 10.15], [2.1, 3.44, 10.15], [2.76, 0.04, 10.85], [5.53, 2.73, 10.85], [0.68, 0.66, 11.44], [3.45, 2.11, 11.44], [3.44, 4.89, 12.89], [0.67, 3.43, 12.89], [0.0, 5.52, 13.5], [2.77, 2.8, 13.5], [2.12, 0.66, 14.22], [4.89, 2.11, 14.22], [4.89, 4.88, 15.66], [2.12, 3.44, 15.66], [2.77, 0.03, 16.38], [0.0, 2.74, 16.38], [0.67, 0.65, 16.99], [3.44, 2.12, 16.99], [3.44, 4.89, 18.44], [0.67, 3.43, 18.44], [0.0, 5.52, 19.05], [2.77, 2.8, 19.05], [2.12, 0.66, 19.77], [4.89, 2.11, 19.77], [4.89, 4.88, 21.21], [2.12, 3.44, 21.21], [2.77, 0.03, 21.93], [0.0, 2.74, 21.93], [0.67, 0.65, 22.54], [3.44, 2.12, 22.54], [3.45, 4.89, 23.98], [0.69, 3.42, 23.99], [5.56, 5.51, 24.59], [2.8, 2.81, 24.62], [2.14, 0.67, 25.28], [4.91, 2.11, 25.31], [4.97, 4.83, 26.75], [2.16, 3.47, 26.85], [2.79, 0.07, 27.44], [0.08, 2.68, 27.46], [0.83, 0.75, 28.03], [3.62, 1.96, 28.12], [3.89, 2.65, 40.63], [3.9, 0.13, 40.61], [1.13, 1.4, 40.1], [5.38, 4.17, 39.13], [2.41, 4.17, 39.14], [3.9, 1.4, 38.17], [1.13, 0.04, 37.31], [1.13, 2.74, 37.31], [3.89, 4.17, 36.43], [2.51, 1.39, 35.48], [5.28, 1.39, 35.49], [1.13, 4.17, 34.59], [3.92, 2.81, 33.72], [3.86, 5.52, 33.71], [1.12, 1.38, 32.8], [5.36, 4.2, 31.94], [2.54, 4.12, 31.84], [3.89, 1.44, 31.06], [1.19, -0.0, 30.1], [1.04, 2.74, 30.13], [4.07, 4.2, 29.38]], "largest_force_eV_per_A": 0.039}, "run_times": ["structure search with the learned potential PET-MAD and D3 (69 atoms): 201 s on 16 vCPUs (AMD EPYC).", "r²SCAN+rVV10 potentials and edges of a bulk crystal in our DFT code (12 atoms): 11 s on 16 vCPUs (Intel Xeon).", "HSE06 band edges of a bulk crystal in our DFT code (12 atoms): 16 s on 16 vCPUs (AMD EPYC).", "r²SCAN+rVV10 relaxation of a slab in our DFT code, 7 runs (21 to 69 atoms): 48 to 424 s each on 16 vCPUs (Intel Xeon).", "r²SCAN+rVV10 single point of a slab in our DFT code, 7 runs (21 to 69 atoms): 32 to 218 s each on 16 vCPUs (Intel Xeon)."]}